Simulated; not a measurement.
{"material": "I-42m Cu₂HgGeS₄(110) on F-43m InSb(110)", "family": "junctions of semiconductors and insulators", "design": {"substrate": "InSb", "film": "Cu2HgGeS4", "fit": 1}, "method": "One abrupt interface between two stoichiometric slabs in vacuum, at 0 K, with the film strained to the substrate. Indices are on the axes of each space group's standard setting. Each crystal was relaxed beforehand in r²SCAN+rVV10 in VASP. The learned potential PET-MAD ranked its faces and endings, and with D3 chose the arrangement, and but for magnetic metals and some other magnets set the film's thinning and inner displacements and each slab's far face, which DFT holds as they are. r²SCAN+rVV10 in our DFT code (PAW, 480 eV, dipole correction) relaxed up to 6 Å on each side of the interface, and the same atoms of each slab alone, for up to three pairs of endings. The values are those of the pair with the highest work of separation less the cost of its two cuts, which is the potential's less what the bare slabs gain in DFT. Band edges are those of the unstrained bulk crystals in HSE06, plus any spin–orbit shift from r²SCAN in VASP, lined up by the atoms' potentials in each slab's middle, and followed to the interface along any field there.", "check_against_measurements": {"summary": "The valence offsets were compared with published measurements on 103 pairs, whatever face was measured, and the conduction offsets on 40, many of them derived from measured gaps. They were 0.91 and 0.93 eV off (root mean square). Half of the valence offsets were within 0.38 eV, but 19 missed by over 1 eV, and the worst by 3.9 eV. Sorted afterwards, those with a face that is said to be made neutral by a partly filled plane, or with a warning of a field, did no better than predicting no change, and those with a gap of over 6 eV were about 1.2 eV off. The work and the dipole are unchecked. About a fifth of the library was added after this comparison: most of its magnets, ordered alloys and semimetals, every crystal of over 24 atoms, and those with Pr, Nd or a noble gas.", "properties": {"valence offset": {"bar": "missed, with a mean error in a change of 0.92 eV, against a bar of 0.35 and 1.76 for predicting no change", "least_change_taken_as_resolved": "0.95 eV"}, "conduction offset": {"bar": "missed, with a mean error in a change of 0.70 eV, against a bar of 0.35 and 1.42 for predicting no change", "least_change_taken_as_resolved": "0.95 eV"}}}, "known_limit": "Our DFT code often warns that a k-mesh, which is shifted off Γ, lacks the crystal's symmetry. For 107 bulk crystals with that warning, the HSE06 gaps were within 0.1 eV of VASP's. Its effect on the slabs is untested.", "warnings": ["Spin–orbit coupling may close or invert Cu₂HgGeS₄'s gap, which these edges don't allow for, so they may be out by a few tenths of an eV.", "Nothing tests how far the two crystals would react in time, or whether this interface could be grown. Other faces, endings or oxygen contents can give very different values."], "caution": "Some of these results are doubtful; see the notes after them.", "substrate": {"formula": "InSb", "space_group": "F-43m", "lattice_lengths_A": [6.528, 6.528, 6.528], "face": "(110)", "cells_in_the_ending": 1, "outer_planes_before_relaxing": "InSb, InSb at 2.3 Å", "on_the_relaxed_bare_face": "each element's outermost atom lies at a depth of 0.0 Å for Sb and 0.8 Å for In", "hse06_gap_eV": 0.09, "r2scan_rvv10_gap_without_spin_orbit_coupling_eV": 0.09, "spin_orbit_coupling_included": true, "bare_ionisation_energy_eV": 4.59, "bare_electron_affinity_eV": 4.5}, "film": {"formula": "Cu2HgGeS4", "space_group": "I-42m", "lattice_lengths_A": [5.491, 5.491, 10.44], "face": "(110)", "cells_in_the_ending": 1, "outer_planes_before_relaxing": "CuS, HgGeS₂ at 1.9 Å (the cut goes through a plane of Cu₂S₂, and leaves it partly filled, with CuS)", "on_the_relaxed_bare_face": "each element's outermost atom lies at a depth of 0.0 Å for S, 0.8 Å for Cu, 1.9 Å for Ge and 2.4 Å for Hg", "note": "The lattice lengths are the unstrained crystal's, and the bare levels the strained film's.", "hse06_gap_eV": 1.08, "r2scan_rvv10_gap_without_spin_orbit_coupling_eV": 0.31, "spin_orbit_coupling_included": true, "bare_ionisation_energy_eV": 6.15, "bare_electron_affinity_eV": 5.07}, "fit": "3 cells of Cu₂HgGeS₄(110) on 4 of InSb(110), with [1-11] along [001], in 120.5 Å² and 224 atoms; the film is strained by +2.1% and −2.9% in the plane and −0.1% along its normal", "values": {"valence_offset_eV": -0.64, "conduction_offset_eV": 0.35, "work_of_separation_J_per_m2": 0.63, "shortest_distance_across_A": 2.51, "interface_dipole_eV": 0.92, "alignment": "straddling (type I), with the lower conduction edge in InSb and the higher valence edge in InSb"}, "standard_errors": {"valence_offset_eV": 0.2, "conduction_offset_eV": 0.2, "interface_dipole_eV": 0.2}, "definitions": {"valence_offset_eV": "The film's valence edge less the substrate's.", "conduction_offset_eV": "The film's conduction edge less the substrate's.", "work_of_separation_J_per_m2": "The energy to part the interface into two relaxed slabs, with the film still strained.", "shortest_distance_across_A": "The shortest distance between an atom of the substrate and one of the film.", "interface_dipole_eV": "How far joining raises the film's levels against the substrate's, from where a common vacuum level puts them.", "standard_errors": "Rough allowances for tied endings, a field in a slab, charge in r²SCAN's bands or a semimetal's gap on the k-mesh. They aren't statistical, and leave out the method's own error."}, "search": ["the learned potential PET-MAD, with D3's dispersion, relaxed 32 placings, and has a work of separation of 0.65 J/m² for this one", "InSb ends, before relaxing and in one cell of its face, in InSb, InSb at 2.3 Å", "Cu₂HgGeS₄ ends, before relaxing and in one cell of its face, in CuS, HgGeS₂ at 1.9 Å (the cut goes through a plane of Cu₂S₂, and leaves it partly filled, with CuS)"], "other_endings": [], "bonding": "shortest distance across 2.51 Å (S–Sb, the film's atom first); contacts within 1.17 times their covalent radii and 0.7 Å of both atoms' shortest: S–Sb 0.8 per nm² at 2.51 Å, S–In 1.7 per nm² at 2.54–2.71 Å, Cu–In 2.5 per nm² at 2.63–3.02 Å, Cu–Sb 1.7 per nm² at 2.69–2.70 Å, Hg–In 1.7 per nm² at 2.74–2.92 Å, Hg–Sb 1.7 per nm² at 2.79–2.92 Å", "structure": {"cell_A": [[0.0, 6.528, 0.0], [-18.463, 0.0, 0.0], [0.0, 0.0, 60.48]], "symbols": "In Sb In Sb In Sb In Sb In Sb In Sb In Sb In Sb In Sb In Sb In Sb In Sb In Sb In Sb In Sb In Sb In Sb In Sb In Sb In Sb In Sb In Sb In Sb In Sb In Sb In Sb In Sb In Sb In Sb In Sb In Sb In Sb In Sb In Sb In Sb In Sb In Sb In Sb In Sb In Sb Cu S Hg Ge S S S Cu Cu S Hg Ge S S S Cu Cu S Hg Ge S S S Cu Cu S Hg Ge S S S Cu Cu S Hg Ge S S S Cu Cu S Hg Ge S S S Cu Cu S Hg Ge S S S Cu Cu S Hg Ge S S S Cu Cu S Hg Ge S S S Cu Cu S Hg Ge S S S Cu Cu S Hg Ge S S S Cu Cu S Hg Ge S S S Cu Cu S Hg Ge S S S Cu Cu S Hg Ge S S S Cu Cu S Hg Ge S S S Cu Cu S Hg Ge S S S Cu Cu S Hg Ge S S S Cu Cu S Hg Ge S S S Cu", "substrate_atoms": 80, "positions_from_the_learned_potential_A": [[-11.54, 3.73, 8.22], [-13.85, 5.1, 7.4], [-13.84, 6.47, 9.9], [-11.53, 1.58, 9.99], [-11.54, 3.26, 12.27], [-13.85, 4.9, 12.27], [-13.85, 0.0, 14.58], [-11.54, 1.63, 14.58], [-11.54, 3.26, 16.88], [-13.85, 4.9, 16.88], [-13.85, 0.0, 19.19], [-11.54, 1.63, 19.19], [-11.54, 3.26, 21.5], [-13.85, 4.9, 21.5], [-13.85, 0.0, 23.81], [-11.54, 1.63, 23.81], [-11.71, 3.24, 26.13], [-13.72, 5.21, 26.3], [-14.5, 6.42, 29.4], [-11.97, 1.2, 28.23], [-6.93, 3.73, 8.22], [-9.23, 5.1, 7.4], [-9.22, 6.47, 9.9], [-6.92, 1.58, 9.99], [-6.92, 3.26, 12.27], [-9.23, 4.9, 12.27], [-9.23, 0.0, 14.58], [-6.92, 1.63, 14.58], [-6.92, 3.26, 16.88], [-9.23, 4.9, 16.88], [-9.23, 0.0, 19.19], [-6.92, 1.63, 19.19], [-6.92, 3.26, 21.5], [-9.23, 4.9, 21.5], [-9.23, 0.0, 23.81], [-6.92, 1.63, 23.81], [-6.97, 3.25, 26.11], [-9.31, 4.84, 26.14], [-9.29, 0.13, 28.32], [-7.14, 1.95, 28.58], [-2.31, 3.73, 8.22], [-4.62, 5.1, 7.4], [-4.61, 6.47, 9.9], [-2.3, 1.58, 9.99], [-2.31, 3.26, 12.27], [-4.62, 4.9, 12.27], [-4.62, 0.0, 14.58], [-2.31, 1.63, 14.58], [-2.31, 3.26, 16.88], [-4.62, 4.9, 16.88], [-4.62, 0.0, 19.19], [-2.31, 1.63, 19.19], [-2.31, 3.26, 21.5], [-4.62, 4.9, 21.5], [-4.62, 0.0, 23.81], [-2.31, 1.63, 23.81], [-2.32, 3.33, 26.14], [-4.66, 4.9, 26.08], [-4.82, 0.35, 28.05], [-2.41, 1.83, 28.63], [-16.16, 3.73, 8.22], [-18.46, 5.1, 7.4], [-18.46, 6.47, 9.9], [-16.15, 1.58, 9.99], [-16.15, 3.26, 12.27], [0.0, 4.9, 12.27], [0.0, 0.0, 14.58], [-16.15, 1.63, 14.58], [-16.15, 3.26, 16.88], [0.0, 4.9, 16.88], [0.0, 0.0, 19.19], [-16.15, 1.63, 19.19], [-16.15, 3.26, 21.5], [0.0, 4.9, 21.5], [0.0, 0.0, 23.81], [-16.15, 1.63, 23.81], [-15.82, 3.45, 25.92], [-18.38, 4.8, 26.03], [-0.16, 0.32, 27.89], [-16.19, 1.79, 28.1], [-2.71, 4.0, 52.28], [-2.47, 2.06, 53.08], [-0.02, 5.19, 50.62], [-3.14, 1.24, 51.2], [-2.5, 5.6, 50.92], [-17.66, 3.0, 51.21], [-2.33, 2.31, 49.34], [-0.03, 2.4, 49.17], [-15.45, 0.07, 49.05], [-17.7, 0.25, 48.88], [-3.11, 1.25, 47.16], [-0.06, 5.56, 47.16], [-17.96, 3.39, 47.16], [-2.29, 5.37, 47.16], [-17.7, 0.2, 45.42], [-3.12, 4.5, 45.22], [-0.04, 2.32, 45.22], [-2.31, 2.38, 45.02], [-0.03, 5.6, 43.28], [-3.13, 1.21, 43.28], [-2.57, 5.57, 43.28], [-17.67, 3.19, 43.28], [-2.31, 2.38, 41.54], [-0.04, 2.32, 41.34], [-3.12, 4.5, 41.34], [-17.7, 0.2, 41.14], [-3.11, 1.25, 39.4], [-0.06, 5.56, 39.4], [-17.96, 3.39, 39.4], [-2.29, 5.37, 39.4], [-17.7, 0.2, 37.66], [-3.12, 4.5, 37.46], [-0.04, 2.32, 37.46], [-2.31, 2.38, 37.26], [-0.03, 5.6, 35.52], [-3.13, 1.21, 35.52], [-2.57, 5.57, 35.52], [-17.67, 3.19, 35.52], [-2.29, 2.37, 33.79], [-0.02, 2.21, 33.62], [-15.36, 0.06, 33.54], [-17.67, 0.1, 33.45], [-2.86, 1.32, 31.47], [-0.17, 5.32, 31.84], [-17.75, 3.29, 31.74], [-2.35, 5.28, 31.62], [-17.66, 6.45, 30.21], [-0.41, 1.9, 30.42], [-15.02, 6.17, 52.28], [-14.78, 4.24, 53.08], [-12.33, 0.83, 50.62], [-15.45, 3.42, 51.2], [-14.81, 1.25, 50.92], [-11.51, 5.18, 51.21], [-14.64, 4.49, 49.34], [-12.34, 4.58, 49.17], [-9.29, 2.24, 49.05], [-11.55, 2.42, 48.88], [-15.42, 3.42, 47.16], [-12.37, 1.21, 47.16], [-11.8, 5.57, 47.16], [-14.6, 1.02, 47.16], [-11.54, 2.38, 45.42], [-15.43, 0.14, 45.22], [-12.35, 4.5, 45.22], [-14.62, 4.55, 45.02], [-12.34, 1.25, 43.28], [-15.44, 3.39, 43.28], [-14.88, 1.22, 43.28], [-11.52, 5.37, 43.28], [-14.62, 4.55, 41.54], [-12.35, 4.5, 41.34], [-15.43, 0.15, 41.34], [-11.54, 2.38, 41.14], [-15.42, 3.42, 39.4], [-12.37, 1.21, 39.4], [-11.8, 5.57, 39.4], [-14.6, 1.02, 39.4], [-11.54, 2.38, 37.66], [-15.43, 0.14, 37.46], [-12.35, 4.5, 37.46], [-14.62, 4.55, 37.26], [-12.34, 1.25, 35.52], [-15.44, 3.39, 35.52], [-14.88, 1.22, 35.52], [-11.52, 5.37, 35.52], [-14.72, 4.43, 33.69], [-12.49, 4.61, 33.55], [-9.21, 2.29, 33.57], [-11.5, 2.52, 33.52], [-15.38, 3.7, 29.99], [-12.42, 1.38, 31.85], [-11.67, 5.8, 31.76], [-14.62, 1.28, 31.73], [-11.66, 2.73, 30.18], [-12.99, 4.56, 30.48], [-8.86, 1.82, 52.28], [-8.63, 6.41, 53.08], [-6.17, 3.01, 50.62], [-9.3, 5.59, 51.2], [-8.65, 3.42, 50.92], [-5.35, 0.83, 51.21], [-8.49, 0.14, 49.34], [-6.18, 0.22, 49.17], [-3.14, 4.42, 49.05], [-5.39, 4.6, 48.88], [-9.27, 5.6, 47.16], [-6.21, 3.39, 47.16], [-5.65, 1.22, 47.16], [-8.44, 3.19, 47.16], [-5.39, 4.55, 45.42], [-9.27, 2.32, 45.22], [-6.2, 0.15, 45.22], [-8.46, 0.2, 45.02], [-6.19, 3.42, 43.28], [-9.29, 5.56, 43.28], [-8.73, 3.39, 43.28], [-5.37, 1.02, 43.28], [-8.46, 0.2, 41.54], [-6.2, 0.14, 41.34], [-9.27, 2.32, 41.34], [-5.39, 4.55, 41.14], [-9.27, 5.6, 39.4], [-6.21, 3.39, 39.4], [-5.65, 1.22, 39.4], [-8.44, 3.19, 39.4], [-5.39, 4.55, 37.66], [-9.27, 2.32, 37.46], [-6.2, 0.15, 37.46], [-8.46, 0.2, 37.26], [-6.19, 3.42, 35.52], [-9.29, 5.56, 35.52], [-8.73, 3.39, 35.52], [-5.37, 1.02, 35.52], [-8.55, 0.12, 33.7], [-6.3, 0.15, 33.6], [-3.12, 4.49, 33.58], [-5.38, 4.6, 33.45], [-8.93, 5.73, 30.91], [-6.24, 3.46, 31.71], [-5.47, 1.32, 31.83], [-8.42, 3.23, 31.69], [-5.51, 4.49, 29.87], [-6.36, 6.52, 30.21]], "relaxed_positions_A": [[-11.54, 3.73, 8.22], [-13.85, 5.1, 7.4], [-13.84, 6.47, 9.9], [-11.53, 1.58, 9.99], [-11.54, 3.26, 12.27], [-13.85, 4.9, 12.27], [-13.85, 0.0, 14.58], [-11.54, 1.63, 14.58], [-11.54, 3.26, 16.88], [-13.85, 4.9, 16.88], [-13.85, 0.0, 19.19], [-11.54, 1.63, 19.19], [-11.54, 3.26, 21.5], [-13.85, 4.9, 21.5], [-13.85, 0.0, 23.81], [-11.54, 1.63, 23.81], [-11.69, 3.26, 26.13], [-13.72, 5.23, 26.31], [-14.49, 6.43, 29.44], [-11.98, 1.23, 28.24], [-6.93, 3.73, 8.22], [-9.23, 5.1, 7.4], [-9.22, 6.47, 9.9], [-6.92, 1.58, 9.99], [-6.92, 3.26, 12.27], [-9.23, 4.9, 12.27], [-9.23, 0.0, 14.58], [-6.92, 1.63, 14.58], [-6.92, 3.26, 16.88], [-9.23, 4.9, 16.88], [-9.23, 0.0, 19.19], [-6.92, 1.63, 19.19], [-6.92, 3.26, 21.5], [-9.23, 4.9, 21.5], [-9.23, 0.0, 23.81], [-6.92, 1.63, 23.81], [-6.95, 3.29, 26.08], [-9.29, 4.86, 26.15], [-9.32, 0.12, 28.39], [-7.13, 1.94, 28.53], [-2.31, 3.73, 8.22], [-4.62, 5.1, 7.4], [-4.61, 6.47, 9.9], [-2.3, 1.58, 9.99], [-2.31, 3.26, 12.27], [-4.62, 4.9, 12.27], [-4.62, 0.0, 14.58], [-2.31, 1.63, 14.58], [-2.31, 3.26, 16.88], [-4.62, 4.9, 16.88], [-4.62, 0.0, 19.19], [-2.31, 1.63, 19.19], [-2.31, 3.26, 21.5], [-4.62, 4.9, 21.5], [-4.62, 0.0, 23.81], [-2.31, 1.63, 23.81], [-2.3, 3.33, 26.13], [-4.63, 4.91, 26.09], [-4.78, 0.35, 28.08], [-2.4, 1.83, 28.62], [-16.16, 3.73, 8.22], [-18.46, 5.1, 7.4], [-18.46, 6.47, 9.9], [-16.15, 1.58, 9.99], [-16.15, 3.26, 12.27], [0.0, 4.9, 12.27], [0.0, 0.0, 14.58], [-16.15, 1.63, 14.58], [-16.15, 3.26, 16.88], [0.0, 4.9, 16.88], [0.0, 0.0, 19.19], [-16.15, 1.63, 19.19], [-16.15, 3.26, 21.5], [0.0, 4.9, 21.5], [0.0, 0.0, 23.81], [-16.15, 1.63, 23.81], [-15.8, 3.45, 25.9], [-18.35, 4.8, 26.03], [-0.15, 0.3, 27.91], [-16.16, 1.79, 28.09], [-2.72, 3.99, 52.31], [-2.48, 2.06, 53.1], [-0.03, 5.18, 50.64], [-3.15, 1.24, 51.22], [-2.51, 5.6, 50.94], [-17.67, 3.0, 51.23], [-2.34, 2.31, 49.37], [-0.04, 2.4, 49.2], [-15.45, 0.06, 49.07], [-17.71, 0.25, 48.9], [-3.12, 1.24, 47.18], [-0.07, 5.56, 47.18], [-17.97, 3.39, 47.18], [-2.3, 5.37, 47.18], [-17.7, 0.2, 45.44], [-3.13, 4.49, 45.24], [-0.05, 2.32, 45.24], [-2.32, 2.37, 45.05], [-0.04, 5.59, 43.3], [-3.14, 1.21, 43.3], [-2.58, 5.57, 43.3], [-17.68, 3.19, 43.3], [-2.32, 2.37, 41.56], [-0.05, 2.32, 41.37], [-3.13, 4.5, 41.37], [-17.7, 0.2, 41.17], [-3.12, 1.24, 39.43], [-0.07, 5.56, 39.43], [-17.97, 3.39, 39.43], [-2.3, 5.37, 39.43], [-17.7, 0.2, 37.68], [-3.13, 4.49, 37.49], [-0.05, 2.32, 37.49], [-2.32, 2.37, 37.29], [-0.04, 5.59, 35.55], [-3.14, 1.21, 35.55], [-2.58, 5.57, 35.55], [-17.68, 3.19, 35.55], [-2.31, 2.36, 33.79], [-0.03, 2.21, 33.63], [-15.37, 0.07, 33.56], [-17.68, 0.1, 33.47], [-2.87, 1.31, 31.46], [-0.16, 5.32, 31.85], [-17.75, 3.29, 31.77], [-2.35, 5.28, 31.62], [-17.65, 6.46, 30.23], [-0.41, 1.92, 30.45], [-15.03, 6.17, 52.31], [-14.79, 4.23, 53.1], [-12.34, 0.83, 50.64], [-15.46, 3.41, 51.22], [-14.82, 1.24, 50.94], [-11.52, 5.17, 51.23], [-14.65, 4.49, 49.37], [-12.35, 4.57, 49.2], [-9.3, 2.24, 49.07], [-11.56, 2.42, 48.9], [-15.43, 3.42, 47.18], [-12.37, 1.21, 47.18], [-11.81, 5.57, 47.18], [-14.6, 1.01, 47.18], [-11.55, 2.37, 45.44], [-15.44, 0.14, 45.24], [-12.36, 4.5, 45.24], [-14.63, 4.55, 45.05], [-12.35, 1.24, 43.3], [-15.45, 3.38, 43.3], [-14.89, 1.22, 43.3], [-11.53, 5.37, 43.3], [-14.63, 4.55, 41.56], [-12.36, 4.49, 41.37], [-15.44, 0.14, 41.37], [-11.55, 2.37, 41.17], [-15.43, 3.42, 39.43], [-12.37, 1.21, 39.43], [-11.81, 5.57, 39.43], [-14.6, 1.01, 39.43], [-11.55, 2.37, 37.68], [-15.44, 0.14, 37.49], [-12.36, 4.5, 37.49], [-14.63, 4.55, 37.29], [-12.35, 1.24, 35.55], [-15.45, 3.38, 35.55], [-14.89, 1.22, 35.55], [-11.53, 5.37, 35.55], [-14.74, 4.42, 33.69], [-12.5, 4.6, 33.58], [-9.22, 2.27, 33.61], [-11.52, 2.53, 33.55], [-15.38, 3.7, 29.97], [-12.43, 1.39, 31.87], [-11.68, 5.81, 31.8], [-14.63, 1.3, 31.76], [-11.64, 2.75, 30.21], [-12.99, 4.55, 30.52], [-8.87, 1.82, 52.31], [-8.64, 6.41, 53.1], [-6.18, 3.01, 50.64], [-9.31, 5.59, 51.22], [-8.66, 3.42, 50.94], [-5.36, 0.82, 51.23], [-8.49, 0.13, 49.37], [-6.19, 0.22, 49.2], [-3.15, 4.42, 49.07], [-5.4, 4.6, 48.9], [-9.27, 5.59, 47.18], [-6.22, 3.38, 47.18], [-5.66, 1.22, 47.18], [-8.45, 3.19, 47.18], [-5.4, 4.55, 45.44], [-9.28, 2.32, 45.24], [-6.21, 0.14, 45.24], [-8.47, 0.2, 45.05], [-6.2, 3.42, 43.3], [-9.3, 5.56, 43.3], [-8.74, 3.39, 43.3], [-5.37, 1.01, 43.3], [-8.47, 0.2, 41.56], [-6.2, 0.14, 41.37], [-9.28, 2.32, 41.37], [-5.4, 4.55, 41.17], [-9.27, 5.59, 39.43], [-6.22, 3.38, 39.43], [-5.66, 1.22, 39.43], [-8.45, 3.19, 39.43], [-5.4, 4.55, 37.68], [-9.28, 2.32, 37.49], [-6.21, 0.14, 37.49], [-8.47, 0.2, 37.29], [-6.2, 3.42, 35.55], [-9.3, 5.56, 35.55], [-8.74, 3.39, 35.55], [-5.37, 1.01, 35.55], [-8.55, 0.1, 33.71], [-6.29, 0.14, 33.64], [-3.12, 4.49, 33.59], [-5.39, 4.57, 33.46], [-8.95, 5.73, 30.95], [-6.27, 3.42, 31.73], [-5.49, 1.28, 31.83], [-8.45, 3.2, 31.72], [-5.56, 4.46, 29.87], [-6.36, 6.51, 30.2]], "largest_force_eV_per_A": 0.049}, "notes_on_the_results": {"warnings": ["r²SCAN inverts InSb's bands, at least with spin–orbit coupling, so its shifts are those of its p and s levels at Γ, which were told apart once beforehand. Its edges are less sure for that.", "Cu₂HgGeS₄'s bare levels, and so the dipole, are those of its partly filled plane, and may be far from a real surface's. So may the line-up, where the crystals hardly bond.", "In r²SCAN's narrower gaps the two crystals' bands overlap, so charge that passes between them may make the offsets too small.", "The joined cell has rearranged, moving an atom of In in InSb by 1.2 Å and an atom of Hg in Cu₂HgGeS₄ by 1.7 Å, and another search could end elsewhere."]}, "run_times": ["structure search with the learned potential PET-MAD and D3 (224 atoms): 404 s on 16 vCPUs (Intel Xeon).", "r²SCAN+rVV10 potentials and edges of a bulk crystal in our DFT code, 2 runs (2 to 8 atoms): 5 to 6 s each on 16 vCPUs (AMD EPYC).", "HSE06 band edges of a bulk crystal in our DFT code, 2 runs (2 to 8 atoms): 6 to 14 s each on 16 vCPUs (AMD EPYC).", "r²SCAN+rVV10 relaxation of a slab in our DFT code (224 atoms): 758 s on 60 vCPUs (AMD EPYC).", "r²SCAN+rVV10 single point of a slab in our DFT code (224 atoms): 305 s on 60 vCPUs (Intel Xeon).", "r²SCAN+rVV10 relaxation of a slab in our DFT code, 2 runs (80 to 144 atoms): 124 to 904 s each on 16 vCPUs (AMD EPYC).", "r²SCAN+rVV10 single point of a slab in our DFT code, 2 runs (80 to 144 atoms): 91 to 255 s each on 16 vCPUs (AMD EPYC)."]}